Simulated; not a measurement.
{"series": "Ag in conducting carbides, between the sites", "what_changes": "the host", "about": "These values are gathered from the members' own records, and the series may have further members that aren't given here. A pair of members is compared in the methods that have both. The methods disagree on it if two put it in opposite orders, each by more than any stated margin, and it's otherwise too close to tell if one is within that margin. Signs are counted likewise. A percentage is null where the mean size is within the margin. Agreement between methods doesn't show that they're right.", "quantities": [{"quantity": "the solution energy from the guest's element, in eV", "methods_and_checks": [{"for": ["TiC", "Ti₂AlC", "Ti₃SiC₂", "V₂AlC", "ZrC", "NbC", "Mo₂C", "hexagonal MoC", "HfC", "TaC", "Ta₂AlC", "Ta₂C", "WC", "W₂C"], "about": "Calculated in the DFT code at 0 K, at r²SCAN's structures, which began from a learned potential's search. The other methods are single points. These solution energies haven't been checked against measurements."}, {"for": ["VC"], "about": "The other methods are single points. These solution energies haven't been checked against measurements."}], "members": [{"member": "TiC", "note": "In its lowest form the guest has taken a host atom's site, and pushed that atom out.", "r²SCAN": 7.85, "PBEsol": 7.52, "RPBE": 7.4, "optB86b-vdW": 7.65}, {"member": "Ti₂AlC", "r²SCAN": 1.23, "PBEsol": 1.14, "RPBE": 1.27, "optB86b-vdW": 1.18}, {"member": "Ti₃SiC₂", "r²SCAN": 2.18, "PBEsol": 2.15, "RPBE": 2.22, "optB86b-vdW": 2.3}, {"member": "VC"}, {"member": "V₂AlC", "r²SCAN": 3.97, "PBEsol": 3.73, "RPBE": 3.76, "optB86b-vdW": 3.69}, {"member": "ZrC", "note": "In its lowest form the guest has taken a host atom's site, and pushed that atom out.", "r²SCAN": 7.25, "PBEsol": 6.9, "RPBE": 6.95, "optB86b-vdW": 7.13}, {"member": "NbC", "note": "In its lowest form the guest has taken a host atom's site, and pushed that atom out. Its own record lists a doubt.", "r²SCAN": 8.97, "PBEsol": 8.56, "RPBE": 8.62, "optB86b-vdW": 8.7}, {"member": "Mo₂C", "r²SCAN": 6.92, "PBEsol": 6.85, "RPBE": 6.9, "optB86b-vdW": 6.7}, {"member": "hexagonal MoC", "note": "In its lowest form the guest has taken a host atom's site, and pushed that atom out.", "r²SCAN": 11.61, "PBEsol": 11.19, "RPBE": 11.25, "optB86b-vdW": 11.23}, {"member": "HfC", "note": "In its lowest form the guest has taken a host atom's site, and pushed that atom out.", "r²SCAN": 8.53, "PBEsol": 8.08, "RPBE": 8.15, "optB86b-vdW": 8.29}, {"member": "TaC", "note": "In its lowest form the guest has taken a host atom's site, and pushed that atom out.", "r²SCAN": 10.76, "PBEsol": 10.42, "RPBE": 10.39, "optB86b-vdW": 10.41}, {"member": "Ta₂AlC", "r²SCAN": 2.31, "PBEsol": 2.06, "RPBE": 2.31, "optB86b-vdW": 2.15}, {"member": "Ta₂C", "note": "A structure with a host atom further away lies about 0.4 eV lower, and isn't counted. Its own record lists a doubt.", "r²SCAN": 8.47, "PBEsol": 7.99, "RPBE": 8.11, "optB86b-vdW": 8.06}, {"member": "WC", "note": "In its lowest form the guest has taken a host atom's site, and pushed that atom out.", "r²SCAN": 13.86, "PBEsol": 13.23, "RPBE": 13.37, "optB86b-vdW": 13.33}, {"member": "W₂C", "r²SCAN": 6.11, "PBEsol": 5.95, "RPBE": 6.16, "optB86b-vdW": 5.79}]}, {"quantity": "the migration barrier as an interstitial, along the easiest direction, in eV", "methods_and_checks": [{"for": ["TiC", "Ti₂AlC", "Ti₃SiC₂", "V₂AlC", "ZrC", "NbC", "Mo₂C", "hexagonal MoC", "HfC", "TaC", "Ta₂AlC", "Ta₂C", "WC", "W₂C"], "about": "Calculated in the DFT code at 0 K, at r²SCAN's structures, which began from a learned potential's search. The other methods are single points. Interstitials' barriers in compounds haven't been checked against measurements."}, {"for": ["VC"], "about": "The other methods are single points. Interstitials' barriers in compounds haven't been checked against measurements."}], "members": [{"member": "TiC", "note": "In its lowest form the guest has taken a host atom's site, and pushed that atom out.", "r²SCAN": 3.83, "PBEsol": 4.1, "RPBE": 3.87, "optB86b-vdW": 3.9}, {"member": "Ti₂AlC", "r²SCAN": 0.29, "PBEsol": 0.29, "RPBE": 0.25, "optB86b-vdW": 0.26}, {"member": "Ti₃SiC₂", "r²SCAN": 0.07, "PBEsol": 0.06, "RPBE": 0.06, "optB86b-vdW": 0.07}, {"member": "VC"}, {"member": "V₂AlC", "r²SCAN": 0.31, "PBEsol": 0.31, "RPBE": 0.24, "optB86b-vdW": 0.26}, {"member": "ZrC", "note": "In its lowest form the guest has taken a host atom's site, and pushed that atom out.", "r²SCAN": 2.48, "PBEsol": 2.89, "RPBE": 2.69, "optB86b-vdW": 2.66}, {"member": "NbC", "note": "In its lowest form the guest has taken a host atom's site, and pushed that atom out. Its own record lists a doubt.", "r²SCAN": 3.03, "PBEsol": 3.63, "RPBE": 3.29, "optB86b-vdW": 3.36}, {"member": "Mo₂C", "r²SCAN": 0.73, "PBEsol": 0.78, "RPBE": 0.69, "optB86b-vdW": 0.71}, {"member": "hexagonal MoC", "note": "In its lowest form the guest has taken a host atom's site, and pushed that atom out.", "r²SCAN": 1.9, "PBEsol": 1.9, "RPBE": 1.77, "optB86b-vdW": 1.84}, {"member": "HfC", "note": "In its lowest form the guest has taken a host atom's site, and pushed that atom out.", "r²SCAN": 2.41, "PBEsol": 2.84, "RPBE": 2.51, "optB86b-vdW": 2.58}, {"member": "TaC", "note": "In its lowest form the guest has taken a host atom's site, and pushed that atom out.", "r²SCAN": 2.62, "PBEsol": 2.96, "RPBE": 2.74, "optB86b-vdW": 2.83}, {"member": "Ta₂AlC", "r²SCAN": 0.34, "PBEsol": 0.37, "RPBE": 0.28, "optB86b-vdW": 0.32}, {"member": "Ta₂C", "note": "A structure with a host atom further away lies about 0.4 eV lower, and isn't counted. Its own record lists a doubt.", "r²SCAN": 2.74, "PBEsol": 2.85, "RPBE": 2.64, "optB86b-vdW": 2.72}, {"member": "WC", "note": "In its lowest form the guest has taken a host atom's site, and pushed that atom out.", "r²SCAN": 1.84, "PBEsol": 1.82, "RPBE": 1.67, "optB86b-vdW": 1.74}, {"member": "W₂C", "r²SCAN": 1.56, "PBEsol": 1.57, "RPBE": 1.44, "optB86b-vdW": 1.55}]}]}